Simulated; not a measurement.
{"material": "amorphous Si₆₄Mg₃₆ oxide", "family": "silicate, aluminate and oxynitride glasses", "design": {"Al": 0, "Mg": 36, "Sr": 0, "La": 0, "Y": 0, "Sc": 0, "Ta": 0, "Ti": 0, "nitrogen": 0}, "nominal_atomic_percent": {"Si": 24.24, "Mg": 13.64, "O": 62.12}, "method": "One small cell of this glass, which a learned potential quenched from the melt. r²SCAN in the DFT code relaxed the atoms without spin, in a cell whose volume the potential had set, and HSE06 was run on the result. A gap lies between a cell's highest filled and lowest empty levels at Γ, so tail and defect states count. The formation energy is from the elements' crystals and O₂ and N₂ molecules, with no correction. The quench is many orders of magnitude faster than any real melt's, and the glass has no hydrogen or pores, so a deposited film may be denser or lighter. This composition may crystallise or unmix when it is really melted.", "check_against_measurements": "None of these values has been checked against measurements.", "atoms_in_the_cell": {"Mg": 11, "O": 49, "Si": 19}, "shows_crystalline_order": false, "formation_energy_ev_per_atom": -2.903, "r2scan_gap_ev": 4.654, "hse06_gap_ev": 5.765, "relaxation": {"converged": true, "steps": 6, "energy_change_ev": -0.086, "largest_force_left_ev_per_angstrom": 0.027}, "structure_from_the_learned_potential": {"cubic_cell_side_angstrom": 10.224, "positions_angstrom": {"Mg": [[4.556, 1.83, 6.88], [8.969, 4.372, 6.167], [8.759, 2.346, 4.208], [4.137, 3.308, 9.931], [8.29, 6.023, 2.322], [0.752, 0.316, 1.803], [8.221, 0.02, 2.312], [3.864, 8.353, 6.818], [4.722, 5.568, 7.4], [3.661, 5.599, 2.447], [0.973, 4.132, 2.868]], "O": [[4.774, 10.018, 2.609], [6.959, 9.036, 9.568], [9.716, 0.33, 3.707], [8.785, 5.393, 8.954], [5.26, 3.872, 6.549], [5.564, 6.727, 9.079], [0.418, 2.341, 1.739], [1.894, 9.99, 8.531], [9.266, 6.21, 5.979], [3.277, 0.033, 6.411], [9.218, 4.291, 2.47], [6.405, 4.272, 9.319], [0.686, 9.724, 6.051], [8.631, 8.73, 5.302], [8.297, 3.05, 7.741], [2.945, 6.645, 7.187], [1.692, 6.032, 2.435], [7.352, 6.683, 4.232], [7.081, 8.778, 2.575], [2.956, 0.207, 0.663], [5.005, 8.131, 0.914], [5.04, 2.544, 4.311], [8.053, 1.957, 2.406], [6.993, 6.049, 1.015], [1.245, 4.461, 7.004], [4.359, 9.132, 8.837], [2.911, 3.96, 3.197], [3.313, 4.595, 8.615], [8.627, 3.107, 0.075], [8.628, 0.384, 8.357], [1.16, 1.808, 7.068], [0.188, 3.319, 4.986], [3.843, 1.607, 8.763], [4.91, 7.433, 3.376], [4.628, 2.152, 1.196], [5.326, 7.134, 6.05], [7.475, 3.62, 5.029], [5.348, 5.117, 4.244], [9.296, 8.045, 8.999], [8.742, 1.123, 5.899], [9.83, 6.677, 0.941], [1.035, 6.164, 9.001], [2.803, 2.738, 5.464], [9.197, 9.995, 0.644], [9.667, 7.074, 3.416], [1.154, 8.674, 2.066], [6.367, 1.229, 7.107], [4.528, 5.044, 0.783], [2.909, 1.361, 3.101]], "Si": [[1.769, 0.287, 6.972], [3.297, 0.181, 9.271], [3.907, 0.918, 1.844], [5.551, 8.292, 9.643], [8.57, 9.437, 9.495], [5.526, 8.628, 2.379], [9.553, 10.051, 5.231], [0.628, 7.212, 2.202], [2.118, 5.489, 7.984], [5.876, 3.764, 5.067], [9.108, 2.894, 1.604], [7.903, 1.408, 7.325], [5.861, 5.547, 0.072], [1.351, 3.105, 6.119], [3.44, 2.661, 3.942], [8.817, 7.188, 4.844], [5.751, 6.671, 4.579], [8.014, 3.968, 9.111], [9.789, 6.588, 9.51]]}}, "structure_relaxed_by_dft": {"cubic_cell_side_angstrom": 10.224, "positions_angstrom": {"Mg": [[4.558, 1.848, 6.911], [8.974, 4.351, 6.159], [8.747, 2.297, 4.247], [4.129, 3.299, 9.929], [8.31, 6.079, 2.279], [0.701, 0.317, 1.862], [8.145, 0.042, 2.324], [3.863, 8.357, 6.784], [4.724, 5.582, 7.404], [3.671, 5.587, 2.442], [0.98, 4.148, 2.776]], "O": [[4.855, 10.043, 2.579], [6.942, 9.036, 9.599], [9.666, 0.334, 3.734], [8.839, 5.374, 8.974], [5.24, 3.879, 6.544], [5.536, 6.734, 9.054], [0.388, 2.342, 1.76], [1.891, 9.978, 8.534], [9.284, 6.178, 5.952], [3.275, 0.044, 6.41], [9.223, 4.333, 2.437], [6.423, 4.309, 9.286], [0.686, 9.725, 6.067], [8.645, 8.696, 5.322], [8.304, 3.051, 7.748], [2.96, 6.644, 7.17], [1.71, 6.041, 2.412], [7.364, 6.66, 4.216], [7.094, 8.723, 2.513], [2.996, 0.18, 0.659], [4.966, 8.119, 0.9], [5.024, 2.544, 4.308], [8.036, 1.983, 2.44], [7.017, 6.102, 0.965], [1.261, 4.471, 6.989], [4.367, 9.141, 8.805], [2.902, 3.931, 3.157], [3.314, 4.592, 8.609], [8.577, 3.093, 0.105], [8.629, 0.391, 8.414], [1.187, 1.813, 7.096], [0.143, 3.28, 5.039], [3.833, 1.611, 8.767], [4.921, 7.422, 3.351], [4.594, 2.185, 1.223], [5.329, 7.137, 6.017], [7.459, 3.602, 5.035], [5.34, 5.113, 4.223], [9.29, 8.051, 9.0], [8.711, 1.086, 5.94], [9.868, 6.712, 0.934], [1.065, 6.195, 8.989], [2.788, 2.742, 5.445], [9.161, 9.975, 0.69], [9.693, 7.084, 3.417], [1.188, 8.702, 2.105], [6.359, 1.236, 7.171], [4.555, 5.047, 0.774], [2.912, 1.324, 3.106]], "Si": [[1.774, 0.29, 6.981], [3.296, 0.181, 9.268], [3.918, 0.917, 1.842], [5.527, 8.293, 9.63], [8.554, 9.425, 9.534], [5.538, 8.606, 2.343], [9.544, 10.029, 5.255], [0.657, 7.241, 2.204], [2.136, 5.499, 7.972], [5.857, 3.76, 5.06], [9.084, 2.912, 1.635], [7.896, 1.394, 7.371], [5.878, 5.567, 0.051], [1.345, 3.099, 6.123], [3.428, 2.646, 3.927], [8.829, 7.165, 4.833], [5.765, 6.661, 4.552], [8.032, 3.968, 9.123], [9.816, 6.603, 9.511]]}}, "run_times": ["a learned potential's quench at 7 K/ps in LAMMPS, 4 melts to a run, 4 runs (399 to 401 atoms): 3,421 to 4,757 s each on 4 vCPUs (AMD EPYC).", "a learned potential's quench of 6 small cells in LAMMPS (79 atoms): 209 s on 4 vCPUs (Intel Xeon).", "r²SCAN relaxation, 6 runs (79 to 82 atoms): 19 to 27 s each on 16 vCPUs (AMD EPYC).", "r²SCAN single point, 6 runs (79 to 82 atoms): 5 to 21 s each on 16 vCPUs (AMD EPYC, Intel Xeon).", "HSE06 single point, 6 runs (79 to 82 atoms): 12 to 26 s each on 16 vCPUs (AMD EPYC)."]}